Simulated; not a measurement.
{"film": "amorphous In–Zn oxide (In:Zn = 1:2)", "defect": "an oxygen vacancy", "series": "Oxygen vacancies in amorphous In–Zn oxide (In:Zn = 1:2), from site to site", "method": "Plane-wave PAW DFT in our DFT code, at the one k-point (¼, ¼, ¼) and at the film's own fixed lattice. r²SCAN found the structures, with the middle of a smooth cutoff at 330 eV in the searches and then at 540 eV. HSE06, DD-PBE0 and HISS are single points at those structures, at 510 eV. DD-PBE0 has 1/ε∞ = 0.249 of exact exchange, by the film's calculated ε∞, and HISS is a double range-separated hybrid. An even number of electrons was relaxed without spin, and then tested for a lower magnetic state in r²SCAN, but in the hybrids only at saddles with a narrow gap. \"HSE06, relaxed\" is no single point, but has each structure converged again in HSE06. At each charge DFT relaxed starting structures about the site, and for a full shell that stayed there a learned potential proposed more. The lowest form at the site was taken, which needn't be the lowest in the cell. Where hops were searched, it then settled, step by step, into any lower minimum that it reaches with its electrons kept, either over less than 0.2 eV or, if that minimum is no hop away, by a way no higher than its lowest hop. Values are for the settled form unless they say otherwise. A vacancy lies at that O site of the perfect film which is left over when all O are matched to those by the least movement, so it can move while trapped electrons stay on some of the same metals. An ionised one often settles at another site, and its main level then includes that move. Annealing, which wasn't done, would let an ionised one find lower sites and the glass close up further about it, and so raise its levels. A hop moves an O or H by over 1.5 Å to another site, or changes what an H is bonded to. It keeps any trapped electrons at every minimum and saddle on its way, and in r²SCAN has a barrier back of at least 0.15 eV. Its barrier is r²SCAN's highest saddle over the start, with no zero-point energy or correction for images. Where it has several, those within 0.1 eV of that one were tested too, and some lower ones, as where its prefactor is large. Its rate adds the waiting time over any of them that lengthens the wait by a quarter or more in some method. An untested one may still be the slowest. A rate is along that one way, and counts no time in any minimum but the start. A hop's end may fall further. A single hop may be undone, so these aren't the activation energies of diffusion. Climbing-image nudged elastic bands (NEBs) ran towards the likeliest neighbouring minima. A saddle was sought at each hump, and any that converged was relaxed down both sides, until saddles, or NEBs with no hump, joined the two ends, or a few rounds had run. The lowest hops found are given, with each sort of end in turn. Rates are from harmonic transition-state theory with quantum modes and no thermal expansion, times Skodje and Truhlar's tunnelling factor for a parabolic barrier. A prefactor is one saddle's rate divided by exp(−barrier/kT), so it includes the zero-point energy, which the barrier leaves out. Every method's rate has r²SCAN's prefactor, in which any other mode within 15 cm⁻¹ of zero counts as 15. The modes are the whole cell's, at the lower cutoff. Structures and charges are r²SCAN's. In, Ga and Zn count as bonded to O within 2.65, 2.35 and 2.5 Å, and to H within 2.45, 2.2 and 2.25. A bond to O is broken or made if it passes that by 0.15 Å on both sides. Coordinates are in Å from the O, the vacant site, the H or the middle of two H.", "film's_making": "The film is modelled by 7 cubic, periodic and stoichiometric cells of 156 atoms, with no surface and no hydrogen of their own. A learned potential cooled each from a melt, at 10 K/ps from 1,900 to 700 K, at no pressure. 1 more of this film's cells was dropped for beginning to crystallise. r²SCAN relaxed the cells to zero pressure, though a cube keeps a shear stress of about 1 GPa, and aged them: it put a vacancy (neutral, and +2) or a proton at each O, or a hydride beside each metal atom, relaxed, undid that and relaxed again, and kept any form that was over 0.04 eV lower with no O–O or metal–metal bond. A wider search can still find lower ones. A sputtered or ALD film isn't made so, and its structure may differ.", "known_errors": "At 34 sites r²SCAN's search was repeated with twice the effort and another seed. Of their 50 lowest barriers, 37 stayed within 0.05 eV. The rest moved by a median of 24%, and three several-fold, mostly as the defect began in another form. At the full cutoff and with opposite finite differences, 12 hops' r²SCAN prefactors moved by 0.08 of a decade (root mean square; 20%), but the harmonic approximation itself wasn't tested. Converged again in cells eight times as large, in r²SCAN at the lower cutoff, 61 barriers moved by 0.10 eV (root mean square; 12% of their mean), and most where the defect rearranges the film widely. Nine more had saddles whose filled level lay over r²SCAN's conduction edge or within 0.3 eV of it, and at least four of those ionised. Even with their electrons kept at the defect, the nine fell by 25% on average (17% in HSE06 at those structures), and two by over 75%. At the same structures, 31 r²SCAN barriers differed in VASP by 0.05 eV (root mean square; 6%). Against the RPA at the same structures, 36 barriers of defects with H were on average 12% lower in r²SCAN, and 7 to 8% in HSE06 and DD-PBE0, while HISS's scattered by 12%. For 24 of bare vacancies, the root mean square difference was 5% in HSE06 and DD-PBE0, 10% in r²SCAN and 14% in HISS. ", "lab_check": "We found no measured barrier or rate that is known to be this defect's, so these values are unchecked. Models of films' anneals and transistors' drift that were built on like calculations have missed their tests against measurements.", "cell": {"atoms": "In24 Zn48 O84", "side_Å": 12.48, "film's_density_g/cm³": 6.17}, "site": "cell 5, site 74 (InZn3), an O that was chosen at random, apart from its cell's others", "charges": [{"charge": "+2", "start": {"vacant_O_site_in_the_perfect_film": {"its_metals_(and_how_many_O_each_has)": "Zn at 1.92 Å (4 O), Zn at 1.99 Å (4 O), Zn at 2.08 Å (5 O), In at 2.10 Å (4 O)", "Bader_charge_e": -1.29, "electron's_potential_energy_over_the_mean_at_O_eV": -0.4}}, "search": "12 relaxations at neighbouring places, 28 NEBs and 27 saddles", "hops": [{"hop": "the vacancy moves", "saddles_on_the_way": 2, "at_the_highest": "a rearrangement on the way", "film's_change": {"furthest_move": "O by 2.20 Å", "move_over_0.5_Å": "9 O, 1 In and 1 Zn", "bonds_broken": "5 In–O and 8 Zn–O", "bonds_made": "3 In–O and 5 Zn–O"}, "saddle": {"its_unstable_mode_moves_most": "In", "moving_O's_metals": "Zn at 1.91 Å (4 O), Zn at 1.95 Å (4 O), Zn at 2.28 Å (5 O), In at 2.51 Å (7 O)", "atoms_within_3.5_Å_of_the_moving_O_xyz": "O 0.00 0.00 0.00; Zn 0.88 -1.68 -0.22; Zn 0.05 0.08 1.95; Zn 1.83 1.14 -0.74; In -1.28 2.16 -0.20; O -0.96 1.71 1.94; O -1.88 0.85 -1.83; O 2.62 -0.80 -0.44; In -2.50 -0.89 -0.98; O 0.46 2.65 -1.30; O 1.00 -2.59 1.64; O -1.50 -1.01 2.75; In -0.07 1.51 -3.15", "imaginary_wavenumber_cm⁻¹": 120}, "end": {"metals_about_the_emptied_site": "Zn4"}, "end_over_the_start_eV": {"r²SCAN": 0.09, "HSE06": -0.04, "DD-PBE0": -0.04, "HISS": -0.3}, "barrier_eV": {"r²SCAN": 0.76, "HSE06": 0.82, "DD-PBE0": 0.81, "HISS": 0.88, "HSE06, relaxed": 0.81}, "barrier's_range_across_methods": {"eV": 0.12, "percent_of_their_mean": 15}, "repeats": [{"method": "r²SCAN in VASP 6.6.1, with its usual PAW potentials (In_d, Ga_d, Zn, O and H), at 600 eV and at the same k-point and structures. Where a filled level lies within 0.5 eV of the conduction edge, the lower of a singlet and a triplet is taken. A charged cell's PBEsol start warns of BRMIX, as it begins from neutral atoms.", "barrier_eV": 0.74}], "zero-point_change_eV": -0.04, "other_saddles_that_slow_it": [{"over_r²SCAN's_highest_eV": {"r²SCAN": -0.03, "HSE06": -0.09, "DD-PBE0": -0.09, "HISS": -0.18}, "imaginary_wavenumber_cm⁻¹": 56, "zero-point_change_eV": -0.02, "prefactor_THz": {"100 °C": 380.0, "250 °C": 410.0, "400 °C": 430.0}}], "rates": {"100 °C": {"prefactor_THz": 1100.0, "log10_of_the_rate_per_second": {"r²SCAN": 4.5, "HSE06": 3.9, "DD-PBE0": 4.0, "HISS": 3.2, "HSE06, relaxed": 4.1}, "range_in_decades": 1.3}, "250 °C": {"prefactor_THz": 1100.0, "log10_of_the_rate_per_second": {"r²SCAN": 7.4, "HSE06": 7.0, "DD-PBE0": 7.1, "HISS": 6.6, "HSE06, relaxed": 7.2}, "range_in_decades": 0.8}, "400 °C": {"prefactor_THz": 1100.0, "log10_of_the_rate_per_second": {"r²SCAN": 9.0, "HSE06": 8.7, "DD-PBE0": 8.8, "HISS": 8.4, "HSE06, relaxed": 8.8}, "range_in_decades": 0.5}}, "notes": ["At the end, relaxing in HSE06 led to another structure, with a move of 0.7 Å, so that has no value.", "Its prefactor is unusually large, as the modes are much softer at the saddle. The harmonic rate may be too high.", "Its rates count the other saddle given too, while the barrier and the prefactor beside them are those of r²SCAN's highest alone. A height over it is from single points at both saddles, as the search left them, with spin tested only at a narrow gap. Relaxed HSE06 takes HSE06's."]}, {"hop": "the vacancy moves", "saddles_on_the_way": 5, "at_the_highest": "a rearrangement on the way", "film's_change": {"furthest_move": "O by 2.91 Å", "move_over_0.5_Å": "14 O, 1 In and 1 Zn", "bonds_broken": "8 In–O and 11 Zn–O", "bonds_made": "3 In–O and 9 Zn–O"}, "saddle": {"its_unstable_mode_moves_most": "O", "moving_O's_metals": "Zn at 1.92 Å (4 O), Zn at 1.94 Å (5 O), Zn at 2.03 Å (5 O)", "atoms_within_3.5_Å_of_the_moving_O_xyz": "O 0.00 0.00 0.00; Zn -0.98 -1.32 0.98; Zn 0.90 -0.09 -1.71; Zn -0.75 1.45 1.20; Zn 1.97 0.75 1.72; In -2.27 0.75 -1.34; O -2.32 -0.08 1.55; O 1.08 2.37 1.34; O -0.58 1.34 -2.55; O 1.42 -2.21 -1.60; O -1.89 2.53 -0.10; O -0.64 -3.25 0.43; O 2.68 0.68 -1.92; O -0.42 -1.92 2.80; O -2.21 -1.05 -2.44; Zn -0.14 -3.21 -1.39", "imaginary_wavenumber_cm⁻¹": 150}, "end": {"metals_about_the_emptied_site": "In4"}, "end_over_the_start_eV": {"r²SCAN": 0.61, "HSE06": 0.57, "DD-PBE0": 0.57, "HISS": 0.54}, "barrier_eV": {"r²SCAN": 1.44, "HSE06": 1.45, "DD-PBE0": 1.45, "HISS": 1.51, "HSE06, relaxed": 1.44}, "barrier's_range_across_methods": {"eV": 0.07, "percent_of_their_mean": 5}, "zero-point_change_eV": -0.03, "other_saddles_that_slow_it": [{"over_r²SCAN's_highest_eV": {"r²SCAN": -0.14, "HSE06": -0.17, "DD-PBE0": -0.18, "HISS": -0.3}, "imaginary_wavenumber_cm⁻¹": 82, "zero-point_change_eV": 0.02, "prefactor_THz": {"100 °C": 28.0, "250 °C": 35.0, "400 °C": 39.0}}, {"over_r²SCAN's_highest_eV": {"r²SCAN": -0.26, "HSE06": -0.23, "DD-PBE0": -0.23, "HISS": -0.19}, "imaginary_wavenumber_cm⁻¹": 29, "zero-point_change_eV": -0.03, "prefactor_THz": {"100 °C": 99.0, "250 °C": 99.0, "400 °C": 98.0}}], "rates": {"100 °C": {"prefactor_THz": 3000.0, "log10_of_the_rate_per_second": {"r²SCAN": -4.3, "HSE06": -4.3, "DD-PBE0": -4.3, "HISS": -4.9, "HSE06, relaxed": -4.1}, "range_in_decades": 0.8}, "250 °C": {"prefactor_THz": 3100.0, "log10_of_the_rate_per_second": {"r²SCAN": 1.0, "HSE06": 1.0, "DD-PBE0": 1.0, "HISS": 0.8, "HSE06, relaxed": 1.1}, "range_in_decades": 0.4}, "400 °C": {"prefactor_THz": 3200.0, "log10_of_the_rate_per_second": {"r²SCAN": 3.8, "HSE06": 3.9, "DD-PBE0": 3.9, "HISS": 3.8, "HSE06, relaxed": 4.0}, "range_in_decades": 0.2}}, "notes": ["At the end, relaxing in HSE06 led to another structure, with a move of 0.7 Å, so that has no value.", "Its prefactor is unusually large, as the modes are much softer at the saddle. The harmonic rate may be too high.", "Its rates count the other saddles given too, while the barrier and the prefactor beside them are those of r²SCAN's highest alone. A height over it is from single points at both saddles, as the search left them, with spin tested only at a narrow gap. Relaxed HSE06 takes HSE06's."]}, {"hop": "the vacancy moves", "saddles_on_the_way": 4, "at_the_highest": "a rearrangement on the way", "film's_change": {"furthest_move": "O by 1.95 Å", "move_over_0.5_Å": "10 O, 2 In and 4 Zn", "bonds_broken": "4 In–O and 13 Zn–O", "bonds_made": "3 In–O and 6 Zn–O"}, "saddle": {"its_unstable_mode_moves_most": "In", "moving_O's_metals": "Zn at 1.83 Å (3 O), Zn at 1.94 Å (4 O), Zn at 1.95 Å (4 O)", "atoms_within_3.5_Å_of_the_moving_O_xyz": "O 0.00 0.00 0.00; Zn 1.41 -0.40 -1.10; Zn 0.83 1.42 1.03; Zn -0.75 -1.39 1.14; O -1.76 0.00 2.17; In -2.24 0.44 -1.89; O -0.51 2.80 1.09; O 1.25 -2.20 -1.74; O -1.44 -1.37 -2.52; O 1.07 0.98 2.94; O 3.00 0.54 -1.29; O -1.13 -3.14 0.25; O -3.25 0.85 -0.19; In -2.35 1.93 1.47; O -1.11 2.07 -2.44; Zn -0.60 -2.97 -1.60", "imaginary_wavenumber_cm⁻¹": 60}, "end": {"metals_about_the_emptied_site": "InZn3"}, "end_over_the_start_eV": {"r²SCAN": 0.54, "HSE06": 0.5, "DD-PBE0": 0.49, "HISS": 0.21}, "barrier_eV": {"r²SCAN": 1.45, "HSE06": 1.49, "DD-PBE0": 1.48, "HISS": 1.44, "HSE06, relaxed": 1.48}, "barrier's_range_across_methods": {"eV": 0.05, "percent_of_their_mean": 3}, "zero-point_change_eV": 0.0, "other_saddles_that_slow_it": [{"over_r²SCAN's_highest_eV": {"r²SCAN": -0.01, "HSE06": -0.03, "DD-PBE0": -0.03, "HISS": 0.07}, "imaginary_wavenumber_cm⁻¹": 150, "zero-point_change_eV": -0.03, "prefactor_THz": {"100 °C": 3000.0, "250 °C": 3100.0, "400 °C": 3200.0}}, {"over_r²SCAN's_highest_eV": {"r²SCAN": -0.15, "HSE06": -0.21, "DD-PBE0": -0.21, "HISS": -0.23}, "imaginary_wavenumber_cm⁻¹": 82, "zero-point_change_eV": 0.02, "prefactor_THz": {"100 °C": 28.0, "250 °C": 35.0, "400 °C": 39.0}}], "rates": {"100 °C": {"prefactor_THz": 820.0, "log10_of_the_rate_per_second": {"r²SCAN": -4.8, "HSE06": -5.2, "DD-PBE0": -5.1, "HISS": -5.0, "HSE06, relaxed": -5.1}, "range_in_decades": 0.4}, "250 °C": {"prefactor_THz": 1000.0, "log10_of_the_rate_per_second": {"r²SCAN": 0.7, "HSE06": 0.5, "DD-PBE0": 0.6, "HISS": 0.7, "HSE06, relaxed": 0.6}, "range_in_decades": 0.2}, "400 °C": {"prefactor_THz": 1100.0, "log10_of_the_rate_per_second": {"r²SCAN": 3.7, "HSE06": 3.6, "DD-PBE0": 3.7, "HISS": 3.9, "HSE06, relaxed": 3.7}, "range_in_decades": 0.2}}, "notes": ["At the end, relaxing in HSE06 led to another structure, with a move of 0.8 Å, so that has no value.", "Its prefactor is unusually large, as the modes are much softer at the saddle. The harmonic rate may be too high.", "Its rates count the other saddles given too, while the barrier and the prefactor beside them are those of r²SCAN's highest alone. A height over it is from single points at both saddles, as the search left them, with spin tested only at a narrow gap. Relaxed HSE06 takes HSE06's."]}]}, {"charge": "0", "start": {"vacant_O_site_in_the_perfect_film": {"its_metals_(and_how_many_O_each_has)": "Zn at 1.92 Å (4 O), Zn at 1.99 Å (4 O), Zn at 2.08 Å (5 O), In at 2.10 Å (4 O)", "Bader_charge_e": -1.29, "electron's_potential_energy_over_the_mean_at_O_eV": -0.4}, "trapped_electrons": {"of_the_highest_filled_level": "Zn with 3 O has 16% (and gains 0.39 e), In with 4 O has 15% (and gains 0.54 e)", "closest_of_those_metals": "Zn–In at 2.61 Å, against 3.44 in the perfect film"}}, "search": "13 relaxations at neighbouring places, 17 NEBs and 19 saddles", "ionising": "It can give electrons to the conduction band. In r²SCAN the lowest such way found has its top 0.30 eV over the start. That is only an upper bound, and has no rate, since the band lies well over its true edge at this k-point. That way is lower than any hop that was found at this charge, so in r²SCAN it would probably ionise first.", "hops": [{"hop": "the vacancy moves", "saddles_on_the_way": 1, "film's_change": {"furthest_move": "O by 1.99 Å", "move_over_0.5_Å": "1 O and 1 Zn", "bonds_broken": "2 Zn–O", "bonds_made": "1 In–O"}, "saddle": {"its_unstable_mode_moves_most": "O", "moving_O's_metals": "Zn at 1.85 Å (3 O), Zn at 1.99 Å (4 O), Zn at 2.10 Å (4 O)", "atoms_within_3.5_Å_of_the_moving_O_xyz": "O 0.00 0.00 0.00; Zn 0.25 -1.63 0.84; Zn 0.83 1.70 0.63; Zn 1.72 -0.56 -1.06; O 1.07 0.87 -2.24; In -0.98 1.48 -2.02; O -2.14 0.59 1.97; O -0.57 2.91 -0.33; In -2.93 -0.70 0.41; O -2.79 0.96 -0.81; O 0.58 1.84 2.54; O 1.19 -2.00 -2.35; O -1.32 -0.42 -3.05; O -0.28 -3.39 0.10; Zn 3.05 -1.19 1.15; In -2.38 2.44 0.73", "imaginary_wavenumber_cm⁻¹": 117}, "end": {"trapped_electrons": {"of_the_highest_filled_level": "Zn with 2 O has 15% (and gains 0.47 e), Zn with 3 O has 12% (and gains 0.37 e), Zn with 3 O has 11% (and gains 0.34 e)", "closest_of_those_metals": "Zn–Zn at 2.46 Å, against 3.08 in the perfect film"}, "metals_about_the_emptied_site": "Zn4"}, "end_over_the_start_eV": {"r²SCAN": 0.94, "HSE06": 1.1, "DD-PBE0": 1.09, "HISS": 1.17, "HSE06, relaxed": 1.1}, "barrier_eV": {"r²SCAN": 1.38, "HSE06": 1.73, "HSE06, relaxed": 1.73}, "barrier's_range_across_methods": {"eV": 0.36, "percent_of_their_mean": 22}, "repeats": [{"method": "r²SCAN in VASP 6.6.1, with its usual PAW potentials (In_d, Ga_d, Zn, O and H), at 600 eV and at the same k-point and structures. Where a filled level lies within 0.5 eV of the conduction edge, the lower of a singlet and a triplet is taken. A charged cell's PBEsol start warns of BRMIX, as it begins from neutral atoms.", "barrier_eV": 1.37}], "zero-point_change_eV": -0.05, "notes": ["At the saddle, in DD-PBE0 and HISS, the electrons lie in the conduction band, so there is no value.", "At the saddle, in r²SCAN, HSE06 and relaxed HSE06, the highest filled level lies over the conduction edge or within 0.3 eV of it, so in a larger cell the band may take its electrons.", "At the saddle, in DD-PBE0 and HISS, two electrons are unpaired, though the structure was found without spin.", "At the saddle, the program warns of gap_may_close in DD-PBE0, HISS and relaxed HSE06."]}], "notes": ["At the start, in r²SCAN, the highest filled level lies over the conduction edge or within 0.3 eV of it, so in a larger cell the band may take its electrons."]}], "note_on_the_runs": "A run of rough relaxations has up to four, with the time of all and the steps of the longest.", "run_times": ["rough r²SCAN relaxations of a search, in our DFT code, 7 runs (155 atoms): 29 to 300 s each on 8 vCPUs (AMD EPYC).", "rough r²SCAN bands, with their saddles and descents, in our DFT code, 45 runs (155 atoms): 56 to 1,193 s each on 8 vCPUs (AMD EPYC).", "r²SCAN saddle search and single point, in our DFT code, 5 runs (155 atoms): 177 to 558 s each on 8 vCPUs (AMD EPYC, Intel Xeon).", "single points in HSE06, DD-PBE0, HISS, with the search for lower states, in our DFT code, 6 runs (155 atoms): 550 to 11,195 s each on 16 vCPUs (AMD EPYC, Intel Xeon).", "HSE06 saddle search and single point, in our DFT code, 2 runs (155 atoms): 732 to 898 s each on 16 vCPUs (AMD EPYC, Intel Xeon).", "r²SCAN relaxation and single point, in our DFT code, 4 runs (155 atoms): 129 to 146 s each on 8 vCPUs (AMD EPYC).", "HSE06 relaxation and single point, in our DFT code, 4 runs (155 atoms): 400 to 1,403 s each on 16 vCPUs (AMD EPYC, Intel Xeon).", "the whole cell's rough r²SCAN force constants, by finite differences, in our DFT code, 6 runs (155 atoms): 8,753 to 10,458 s each on 4 vCPUs (AMD EPYC).", "single points in HSE06, DD-PBE0, HISS, with the search for lower states, in our DFT code, 2 runs (155 atoms): 39 s each on one H100.", "HSE06 saddle search and single point, in our DFT code, 2 runs (155 atoms): 27 to 28 s each on one H100.", "the whole cell's rough r²SCAN force constants, by finite differences, in our DFT code, 3 runs (155 atoms): 165 to 219 s each on one H100.", "single points in r²SCAN, HSE06, DD-PBE0, HISS, with the search for lower states, in our DFT code, 6 runs (155 atoms): 37 to 56 s each on one H100."]}